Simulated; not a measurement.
{"property": "segregation of a dopant, solute or vacancy to a planar fault", "host": "ZnS", "host_structure": "zinc-blende", "fault": "intrinsic stacking fault on (1 1 1)", "guest": "interstitial He, neutral", "series": ["Interstitials at the intrinsic stacking fault on (1 1 1) in zinc-blende ZnS"], "definition": "A segregation energy is that of the cell with the guest at a site, less that with it at the reference, 11.3 Å from the fault's middle. A negative one means that the fault binds the guest. The record is for this charge alone, which needn't be the stable one.", "method": "r²SCAN, with plane waves and PAW, in a fixed periodic cell of 192 sites, in which the faults lie 25 Å apart and the guest 13.2 Å from its images. The learned potential PET-MAD, which knows no charge, relaxed 31 starts, in the empty spheres and bonds near the fault and far from it. r²SCAN relaxed every atom from 9 starts, among them the potential's lowest forms, shaken and without symmetry. The plane waves faded out smoothly about a cutoff of 360 eV, with Gaussian smearing of 0.01 eV, and energies are taken to zero width. The k-mesh was 2×2×1, shifted off Γ. The DFT code's search for lower electronic states ran on each final structure, and included magnetic ones. HSE06 and PBEsol repeated the main sites as single points on r²SCAN's structures, at 300 and 300 eV. The structures were scaled by 0.994 for PBEsol, which brings the pure host to that functional's own volume. There is no spin–orbit coupling, and no vibration or temperature. Neighbours are listed out to 2.85 Å, or to 1.22 times the nearest one's distance if that is more.", "known_errors": "No segregation energy has been checked against a measurement. Wider or longer cells moved ten guests' energies by 0.003 eV (3%) on average, and at most by 0.019. A search with about three times the starts, and harder shakes, changed one of 32 cases drawn at random by over 0.01 eV: an interstitial H, by 0.08. None of those guests had a lone pair.", "segregation_energy_on_the_lowest_site_found_in_the_fault's_own_layers_eV": {"r2SCAN": -0.172, "HSE06": -0.172, "PBEsol": -0.177}, "agreement": "The methods agree on the sign. They span 0.005, or 3% of their mean size.", "sites": [{"height_ang": -1.72, "segregation_energy_eV": {"r2SCAN": -0.172, "HSE06": -0.172, "PBEsol": -0.177}, "r2SCAN": {"neighbours_ang": "3 Zn at 2.475, 3 S at 2.611, 3 S at 2.836", "bader_charge_e": -0.06, "gap_on_a_mesh_that_misses_the_band_edges_eV": 3.34}}, {"height_ang": 4.29, "segregation_energy_eV": {"r2SCAN": 0.002}, "r2SCAN": {"neighbours_ang": "4 Zn at 2.395, 6 S at 2.709", "bader_charge_e": -0.06, "gap_on_a_mesh_that_misses_the_band_edges_eV": 3.34}}, {"height_ang": -10.52, "segregation_energy_eV": {"r2SCAN": 0.281}, "r2SCAN": {"neighbours_ang": "4 S at 2.405, 6 Zn at 2.704", "bader_charge_e": -0.06, "gap_on_a_mesh_that_misses_the_band_edges_eV": 3.33}}, {"height_ang": -11.29, "role": "the reference", "stands_at_eV": 0.0, "r2SCAN": {"neighbours_ang": "4 Zn at 2.395, 6 S at 2.709", "bader_charge_e": -0.06, "gap_on_a_mesh_that_misses_the_band_edges_eV": 3.35}}, {"height_ang": 11.29, "segregation_energy_eV": {"r2SCAN": 0.281}, "r2SCAN": {"neighbours_ang": "4 S at 2.405, 6 Zn at 2.705", "bader_charge_e": -0.06, "gap_on_a_mesh_that_misses_the_band_edges_eV": 3.34}}], "relaxation_volume_at_the_reference_from_the_cell's_pressure_r2SCAN_ang3": 4.5, "clean_fault_r2SCAN": {"energy_mJ_per_m2": 12.4, "expansion_along_the_normal_ang": 0.019, "volume_for_each_site_ang3": 19.59}, "perfect_crystal_r2SCAN": {"space_group": "F-43m (216)", "unstrained_cell_to_which_the_indices_refer": {"a_ang": 5.39, "b_ang": 5.39, "c_ang": 5.39, "alpha": 90.0, "beta": 90.0, "gamma": 90.0}, "bulk_modulus_at_fixed_shape_and_sites_GPa": 79, "unstrained_gap_eV": 2.71}, "structures_r2SCAN": {"about": "The atoms are those nearest the guest, in Å from it, with z along the fault's normal.", "cell_ang": [[11.435, -6.602, 0.0], [0.0, 13.203, 0.0], [0.0, 0.0, 24.915]], "at_a_height_of_-1.72_ang": ["He 0.000 0.000 0.000", "Zn -1.952 1.127 -1.022", "Zn 0.000 -2.254 -1.022", "Zn 1.952 1.127 -1.022", "S -1.940 1.121 1.340", "S 0.000 -2.241 1.340", "S 1.941 1.121 1.340", "S -1.906 -1.100 -1.788", "S 0.000 2.201 -1.788", "S 1.906 -1.100 -1.788", "Zn -1.902 -1.098 2.106", "Zn 1.902 -1.098 2.106", "Zn 0.000 2.197 2.106"], "at_the_reference": ["He 0.000 0.000 0.000", "Zn 0.000 -2.257 -0.800", "Zn 1.955 1.129 -0.800", "Zn 0.000 0.000 2.395", "Zn -1.955 1.129 -0.800", "S 0.000 -2.212 1.563", "S 1.914 -1.105 -1.567", "S 1.916 1.106 1.563", "S -1.914 -1.105 -1.567", "S -1.915 1.106 1.564", "S 0.000 2.211 -1.567"]}, "run_times": ["r²SCAN relaxation of the perfect crystal, in the DFT code (2 atoms): 7 s on 8 vCPUs (AMD EPYC).", "r²SCAN relaxation of a fault, with single points of it and of the perfect crystal, in the DFT code (16 atoms): 29 s on 16 vCPUs (AMD EPYC).", "a search of a guest's sites and forms on the learned potential PET-MAD (192 atoms): 135 s on 16 vCPUs (Intel Xeon).", "r²SCAN runs of the wide cell without a guest, in the DFT code, 2 runs (192 atoms): 24 to 81 s each on 16 vCPUs (AMD EPYC, AMD EPYC 9755).", "r²SCAN relaxation and single point of a guest at one site, in the DFT code, 9 runs (193 atoms): 352 to 467 s each on 16 vCPUs (AMD EPYC 9755, Intel Xeon 6975P-C).", "HSE06 single points on r²SCAN's structures, in the DFT code (193 atoms): 33 s on one H100.", "PBEsol search for the perfect crystal's volume, in the DFT code (2 atoms): 4 s on 8 vCPUs (AMD EPYC).", "PBEsol single points on r²SCAN's structures, in the DFT code, 2 runs (193 atoms): 136 to 152 s each on 16 vCPUs (AMD EPYC 9755)."]}